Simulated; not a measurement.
{"material": "P3₁21 Te(10-10) on P-4m2 AlInP₂(001) [zincblende (100)]", "family": "junctions of semiconductors and insulators", "design": {"substrate": "AlInP2", "film": "Te", "fit": 1}, "method": "One abrupt interface between two stoichiometric slabs in vacuum, at 0 K, with the film strained to the substrate. Indices are on the axes of each space group's standard setting. Each crystal was relaxed beforehand in r²SCAN+rVV10 in VASP. The learned potential PET-MAD ranked its faces and endings, and with D3 chose the arrangement, and but for magnetic metals and some other magnets set the film's thinning and inner displacements and each slab's far face, which DFT holds as they are. r²SCAN+rVV10 in our DFT code (PAW, 480 eV, dipole correction) relaxed up to 6 Å on each side of the interface, and the same atoms of each slab alone, for up to three pairs of endings. The values are those of the pair with the highest work of separation less the cost of its two cuts, which is the potential's less what the bare slabs gain in DFT. Band edges are those of the unstrained bulk crystals in HSE06, plus any spin–orbit shift from r²SCAN in VASP, lined up by the atoms' potentials in each slab's middle, and followed to the interface along any field there.", "check_against_measurements": {"summary": "The valence offsets were compared with published measurements on 103 pairs, whatever face was measured, and the conduction offsets on 40, many of them derived from measured gaps. They were 0.91 and 0.93 eV off (root mean square). Half of the valence offsets were within 0.38 eV, but 19 missed by over 1 eV, and the worst by 3.9 eV. Sorted afterwards, those with a face that is said to be made neutral by a partly filled plane, or with a warning of a field, did no better than predicting no change, and those with a gap of over 6 eV were about 1.2 eV off. The work and the dipole are unchecked. About a fifth of the library was added after this comparison: most of its magnets, ordered alloys and semimetals, every crystal of over 24 atoms, and those with Pr, Nd or a noble gas.", "properties": {"valence offset": {"bar": "missed, with a mean error in a change of 0.92 eV, against a bar of 0.35 and 1.76 for predicting no change", "least_change_taken_as_resolved": "0.95 eV"}, "conduction offset": {"bar": "missed, with a mean error in a change of 0.70 eV, against a bar of 0.35 and 1.42 for predicting no change", "least_change_taken_as_resolved": "0.95 eV"}}}, "warnings": ["Under this face, AlInP₂'s ordered cell has planes with unlike shares of In and Al, where a random alloy's are alike. So its bare levels and the values belong to this ordering and ending, and needn't be the alloy's.", "AlInP₂ is a small ordered cell, which stands for a crystal whose mixed atoms are usually disordered. Its gap and band edges may differ from a random one's by a few tenths of an eV.", "Nothing tests how far the two crystals would react in time, or whether this interface could be grown. Other faces, endings or oxygen contents can give very different values."], "caution": "Some of these results are doubtful; see the notes after them.", "substrate": {"formula": "AlInP2", "space_group": "P-4m2", "lattice_lengths_A": [4.0, 4.0, 5.688], "face": "(001)", "cells_in_the_ending": 2, "outer_planes_before_relaxing": "In, P₂ at 1.5 Å, Al₂ at 2.8 Å", "on_the_relaxed_bare_face": "each element's outermost atom lies at a depth of 0.0 Å for In, 0.3 Å for P and 1.7 Å for Al", "hse06_gap_eV": 2.19, "r2scan_rvv10_gap_without_spin_orbit_coupling_eV": 1.84, "spin_orbit_coupling_included": true, "bare_ionisation_energy_eV": 5.24, "bare_electron_affinity_eV": 3.06}, "film": {"formula": "Te", "space_group": "P3_121", "lattice_lengths_A": [4.467, 4.467, 5.95], "face": "(10-10)", "cells_in_the_ending": 1, "outer_planes_before_relaxing": "Te, Te at 1.0 Å, Te at 2.1 Å", "note": "The lattice lengths are the unstrained crystal's, and the bare levels the strained film's.", "hse06_gap_eV": 0.41, "r2scan_rvv10_gap_without_spin_orbit_coupling_eV": 0.34, "spin_orbit_coupling_included": true, "bare_ionisation_energy_eV": 4.62, "bare_electron_affinity_eV": 4.21}, "fit": "5 cells of Te(10-10) on 8 of AlInP₂(001), with [0001] along [110], in 128.0 Å² and 218 atoms; the film is strained by +1.3% and −4.9% in the plane and +3.8% along its normal", "values": {"valence_offset_eV": 1.26, "conduction_offset_eV": -0.52, "work_of_separation_J_per_m2": 0.81, "shortest_distance_across_A": 2.51, "interface_dipole_eV": 0.64, "alignment": "straddling (type I), with the lower conduction edge in Te and the higher valence edge in Te"}, "standard_errors": {}, "definitions": {"valence_offset_eV": "The film's valence edge less the substrate's.", "conduction_offset_eV": "The film's conduction edge less the substrate's.", "work_of_separation_J_per_m2": "The energy to part the interface into two relaxed slabs, with the film still strained.", "shortest_distance_across_A": "The shortest distance between an atom of the substrate and one of the film.", "interface_dipole_eV": "How far joining raises the film's levels against the substrate's, from where a common vacuum level puts them."}, "search": ["the learned potential PET-MAD, with D3's dispersion, relaxed 32 placings, and has a work of separation of 0.84 J/m² for this one", "AlInP₂(001) is made neutral by a partly filled outer plane, and ends, before relaxing and in 2 cells of its face, in In, P₂ at 1.5 Å, Al₂ at 2.8 Å", "Te ends, before relaxing and in one cell of its face, in Te, Te at 1.0 Å, Te at 2.1 Å", "AlInP₂'s indices are on its ordered cell's axes, and its (001) is the (100) face of its parent zincblende", "Te is chiral, and the search may have laid it in either hand"], "other_endings": [], "bonding": "shortest distance across 2.51 Å (Te–P, the film's atom first); contacts within 1.17 times their covalent radii and 0.7 Å of both atoms' shortest: Te–P 4.7 per nm² at 2.51–2.79 Å, Te–In 6.3 per nm² at 2.71–3.16 Å", "structure": {"cell_A": [[4.0, 4.0, 0.0], [-15.998, 15.998, 0.0], [0.0, 0.0, 60.48]], "symbols": "In P P Al Al P P In In P P Al Al P P In In P P Al Al P P In In P P Al Al P P In In P P Al Al P P In In P P Al Al P P In In P P Al Al P P In In P P Al Al P P In In P P Al Al P P In In P P Al Al P P In In P P Al Al P P In In P P Al Al P P In In P P Al Al P P In In P P Al Al P P In In P P Al Al P P In In P P Al Al P P In Te Te Te Te Te Te Te Te Te Te Te Te Te Te Te Te Te Te Te Te Te Te Te Te Te Te Te Te Te Te Te Te Te Te Te Te Te Te Te Te Te Te Te Te Te Te Te Te Te Te Te Te Te Te Te Te Te Te Te Te Te Te Te Te Te Te Te Te Te Te Te Te Te Te Te Te Te Te Te Te Te Te Te Te Te Te Te Te Te Te", "substrate_atoms": 128, "positions_from_the_learned_potential_A": [[-0.0, 0.01, 7.54], [-0.0, 5.65, 7.85], [-0.0, 2.36, 7.85], [2.0, 2.0, 9.21], [2.0, 6.0, 9.2], [2.02, 4.0, 10.53], [-2.02, 4.0, 10.52], [0.0, 0.0, 12.07], [0.0, 4.0, 12.07], [-0.0, 6.0, 13.62], [0.0, 2.0, 13.62], [2.0, 2.0, 14.91], [2.0, 6.0, 14.91], [2.0, 4.0, 16.21], [-2.0, 4.0, 16.21], [0.0, 0.0, 17.76], [0.0, 4.0, 17.76], [-0.0, 6.0, 19.31], [0.0, 2.0, 19.31], [2.0, 2.0, 20.6], [2.0, 6.0, 20.6], [2.0, 4.0, 21.9], [-2.0, 4.0, 21.9], [-12.0, 19.99, 23.43], [0.0, 4.0, 23.39], [-0.03, 6.01, 24.91], [-0.04, 2.04, 24.99], [-13.95, 17.98, 26.13], [1.9, 6.08, 26.22], [2.02, 4.03, 27.38], [-1.99, 4.08, 27.59], [0.09, 3.44, 28.94], [-4.0, 4.01, 7.54], [-4.0, 9.65, 7.85], [-4.0, 6.36, 7.85], [-2.0, 6.0, 9.21], [-2.0, 10.0, 9.2], [-1.98, 8.0, 10.53], [-6.02, 8.0, 10.52], [-4.0, 4.0, 12.07], [-4.0, 8.0, 12.07], [-4.0, 10.0, 13.62], [-4.0, 6.0, 13.62], [-2.0, 6.0, 14.91], [-2.0, 10.0, 14.91], [-2.0, 8.0, 16.21], [-6.0, 8.0, 16.21], [-4.0, 4.0, 17.76], [-4.0, 8.0, 17.76], [-4.0, 10.0, 19.31], [-4.0, 6.0, 19.31], [-2.0, 6.0, 20.6], [-2.0, 10.0, 20.6], [-2.0, 8.0, 21.9], [-6.0, 8.0, 21.9], [-4.0, 4.05, 23.41], [-4.0, 7.98, 23.41], [-3.97, 9.98, 24.91], [-4.0, 6.01, 25.02], [-1.96, 6.07, 26.23], [-2.04, 9.96, 26.25], [-1.86, 8.0, 27.56], [-6.0, 7.99, 27.51], [-3.92, 7.51, 28.93], [-8.0, 8.01, 7.54], [-8.0, 13.65, 7.85], [-8.0, 10.36, 7.85], [-6.0, 10.0, 9.21], [-6.0, 14.0, 9.2], [-5.98, 12.0, 10.53], [-10.01, 12.0, 10.52], [-4.0, 12.0, 12.07], [-8.0, 12.0, 12.07], [-8.0, 14.0, 13.62], [-8.0, 10.0, 13.62], [-6.0, 10.0, 14.91], [-6.0, 14.0, 14.91], [-6.0, 12.0, 16.21], [-10.0, 12.0, 16.21], [-4.0, 12.0, 17.76], [-8.0, 12.0, 17.76], [-8.0, 14.0, 19.31], [-8.0, 10.0, 19.31], [-6.0, 10.0, 20.6], [-6.0, 14.0, 20.6], [-6.0, 12.0, 21.9], [-10.0, 12.0, 21.9], [-8.01, 8.04, 23.43], [-8.0, 12.04, 23.46], [-8.01, 14.02, 25.03], [-8.01, 10.01, 25.0], [-5.96, 10.0, 26.17], [-10.02, 10.15, 26.33], [-5.95, 12.0, 27.4], [-10.09, 11.95, 27.83], [-7.92, 11.38, 28.98], [-12.0, 12.01, 7.54], [-12.0, 17.65, 7.85], [-12.0, 14.36, 7.85], [-10.0, 14.0, 9.21], [-10.0, 18.0, 9.2], [-9.98, 16.0, 10.53], [-14.01, 16.0, 10.52], [-12.0, 12.0, 12.07], [-12.0, 16.0, 12.07], [-12.0, 18.0, 13.62], [-12.0, 14.0, 13.62], [-10.0, 14.0, 14.91], [-10.0, 18.0, 14.91], [-10.0, 16.0, 16.21], [-14.0, 16.0, 16.21], [-12.0, 12.0, 17.76], [-12.0, 16.0, 17.76], [-12.0, 18.0, 19.31], [-12.0, 14.0, 19.31], [-10.0, 14.0, 20.6], [-10.0, 18.0, 20.6], [-10.0, 16.0, 21.9], [-14.0, 16.0, 21.9], [-12.0, 12.02, 23.48], [-11.99, 15.88, 23.45], [-11.96, 17.95, 24.92], [-11.97, 13.97, 25.14], [-9.91, 13.93, 26.51], [-10.05, 17.83, 26.35], [-9.91, 15.97, 27.78], [-14.08, 16.03, 27.46], [-12.07, 15.8, 29.05], [0.41, 0.57, 52.94], [-13.0, 16.71, 51.96], [3.07, 3.31, 50.82], [-13.89, 15.13, 48.85], [1.53, 2.42, 47.78], [-11.22, 17.84, 46.71], [0.52, 0.76, 44.84], [-12.87, 16.81, 43.76], [3.18, 3.44, 42.7], [-13.88, 15.16, 40.82], [1.53, 2.42, 39.75], [-11.22, 17.84, 38.69], [0.52, 0.76, 36.81], [-12.87, 16.81, 35.74], [3.21, 3.41, 34.69], [-12.85, 14.86, 32.88], [-11.98, 17.59, 31.21], [-12.98, 13.44, 30.41], [-2.79, 3.77, 52.94], [-0.2, 3.91, 51.96], [-0.13, 6.51, 50.82], [-1.1, 2.34, 48.85], [-1.67, 5.62, 47.78], [1.58, 5.04, 46.71], [-2.68, 3.96, 44.84], [-0.07, 4.02, 43.76], [-0.02, 6.64, 42.7], [-1.08, 2.36, 40.82], [-1.67, 5.62, 39.75], [1.58, 5.04, 38.69], [-2.68, 3.96, 36.81], [-0.07, 4.02, 35.74], [0.06, 6.6, 34.69], [-14.69, 17.27, 32.21], [0.6, 4.13, 31.53], [-0.04, 0.47, 29.01], [-5.99, 6.97, 52.94], [-3.4, 7.11, 51.96], [-3.33, 9.71, 50.82], [-4.3, 5.53, 48.85], [-4.87, 8.82, 47.78], [-1.62, 8.24, 46.71], [-5.88, 7.16, 44.84], [-3.27, 7.22, 43.76], [-3.22, 9.84, 42.7], [-4.28, 5.56, 40.82], [-4.87, 8.82, 39.75], [-1.62, 8.24, 38.69], [-5.88, 7.16, 36.81], [-3.27, 7.22, 35.74], [-3.09, 9.8, 34.68], [-1.92, 5.59, 31.66], [-3.72, 8.12, 31.62], [-3.75, 4.53, 29.38], [-9.19, 10.17, 52.94], [-6.6, 10.31, 51.96], [-6.53, 12.91, 50.82], [-7.49, 8.73, 48.85], [-8.07, 12.01, 47.78], [-4.82, 11.44, 46.71], [-9.08, 10.36, 44.84], [-6.47, 10.41, 43.76], [-6.42, 13.04, 42.7], [-7.48, 8.76, 40.82], [-8.07, 12.01, 39.75], [-4.82, 11.44, 38.69], [-9.08, 10.36, 36.81], [-6.47, 10.41, 35.74], [-6.28, 12.99, 34.67], [-6.46, 8.32, 32.03], [-6.55, 11.21, 31.47], [-4.05, 12.05, 29.07], [-12.39, 13.37, 52.94], [-9.8, 13.51, 51.96], [-9.73, 16.11, 50.82], [-10.69, 11.93, 48.85], [-11.27, 15.21, 47.78], [-8.02, 14.64, 46.71], [-12.28, 13.56, 44.84], [-9.67, 13.61, 43.76], [-9.62, 16.24, 42.7], [-10.68, 11.96, 40.82], [-11.27, 15.21, 39.75], [-8.02, 14.64, 38.69], [-12.28, 13.56, 36.81], [-9.67, 13.61, 35.74], [-9.6, 16.45, 34.56], [-9.99, 11.99, 33.15], [-9.56, 14.23, 31.62], [-6.89, 14.19, 30.9]], "relaxed_positions_A": [[-0.0, 0.01, 7.54], [-0.0, 5.65, 7.85], [-0.0, 2.36, 7.85], [2.0, 2.0, 9.21], [2.0, 6.0, 9.2], [2.02, 4.0, 10.53], [-2.02, 4.0, 10.52], [0.0, 0.0, 12.07], [0.0, 4.0, 12.07], [0.0, 6.0, 13.62], [0.0, 2.0, 13.62], [2.0, 2.0, 14.91], [2.0, 6.0, 14.91], [2.0, 4.0, 16.21], [-2.0, 4.0, 16.21], [0.0, 0.0, 17.76], [0.0, 4.0, 17.76], [0.0, 6.0, 19.31], [0.0, 2.0, 19.31], [2.0, 2.0, 20.6], [2.0, 6.0, 20.6], [2.0, 4.0, 21.9], [-2.0, 4.0, 21.9], [-11.99, 20.01, 23.44], [0.0, 4.02, 23.4], [-0.03, 6.02, 24.94], [-0.03, 2.06, 24.99], [-13.94, 17.99, 26.13], [1.92, 6.08, 26.23], [2.05, 4.04, 27.39], [-1.98, 4.07, 27.62], [0.12, 3.45, 28.95], [-4.0, 4.01, 7.54], [-4.0, 9.65, 7.85], [-4.0, 6.36, 7.85], [-2.0, 6.0, 9.21], [-2.0, 10.0, 9.2], [-1.98, 8.0, 10.53], [-6.02, 8.0, 10.52], [-4.0, 4.0, 12.07], [-4.0, 8.0, 12.07], [-4.0, 10.0, 13.62], [-4.0, 6.0, 13.62], [-2.0, 6.0, 14.91], [-2.0, 10.0, 14.91], [-2.0, 8.0, 16.21], [-6.0, 8.0, 16.21], [-4.0, 4.0, 17.76], [-4.0, 8.0, 17.76], [-4.0, 10.0, 19.31], [-4.0, 6.0, 19.31], [-2.0, 6.0, 20.6], [-2.0, 10.0, 20.6], [-2.0, 8.0, 21.9], [-6.0, 8.0, 21.9], [-4.0, 4.06, 23.43], [-4.0, 7.98, 23.43], [-4.0, 9.97, 24.96], [-4.0, 6.01, 25.03], [-1.97, 6.08, 26.28], [-2.04, 9.98, 26.29], [-1.88, 8.01, 27.62], [-6.05, 7.98, 27.59], [-3.96, 7.6, 29.02], [-8.0, 8.01, 7.54], [-8.0, 13.65, 7.85], [-8.0, 10.36, 7.85], [-6.0, 10.0, 9.21], [-6.0, 14.0, 9.2], [-5.98, 12.0, 10.53], [-10.01, 12.0, 10.52], [-4.0, 12.0, 12.07], [-8.0, 12.0, 12.07], [-8.0, 14.0, 13.62], [-8.0, 10.0, 13.62], [-6.0, 10.0, 14.91], [-6.0, 14.0, 14.91], [-6.0, 12.0, 16.21], [-10.0, 12.0, 16.21], [-4.0, 12.0, 17.76], [-8.0, 12.0, 17.76], [-8.0, 14.0, 19.31], [-8.0, 10.0, 19.31], [-6.0, 10.0, 20.6], [-6.0, 14.0, 20.6], [-6.0, 12.0, 21.9], [-10.0, 12.0, 21.9], [-8.01, 8.02, 23.44], [-7.99, 12.04, 23.47], [-7.99, 14.01, 25.05], [-8.01, 10.01, 24.98], [-6.0, 9.98, 26.22], [-9.97, 10.16, 26.36], [-5.93, 11.99, 27.42], [-10.14, 11.99, 27.83], [-7.93, 11.84, 29.03], [-12.0, 12.01, 7.54], [-12.0, 17.65, 7.85], [-12.0, 14.36, 7.85], [-10.0, 14.0, 9.21], [-10.0, 18.0, 9.2], [-9.98, 16.0, 10.53], [-14.01, 16.0, 10.52], [-12.0, 12.0, 12.07], [-12.0, 16.0, 12.07], [-12.0, 18.0, 13.62], [-12.0, 14.0, 13.62], [-10.0, 14.0, 14.91], [-10.0, 18.0, 14.91], [-10.0, 16.0, 16.21], [-14.0, 16.0, 16.21], [-12.0, 12.0, 17.76], [-12.0, 16.0, 17.76], [-12.0, 18.0, 19.31], [-12.0, 14.0, 19.31], [-10.0, 14.0, 20.6], [-10.0, 18.0, 20.6], [-10.0, 16.0, 21.9], [-14.0, 16.0, 21.9], [-12.0, 12.0, 23.49], [-11.99, 15.89, 23.45], [-11.95, 17.96, 24.91], [-11.98, 13.97, 25.11], [-9.94, 13.94, 26.47], [-10.05, 17.8, 26.34], [-9.9, 15.94, 27.77], [-14.06, 16.01, 27.43], [-12.05, 15.78, 29.05], [0.36, 0.4, 53.03], [-13.04, 16.54, 52.06], [3.03, 3.14, 50.91], [-13.94, 14.96, 48.94], [1.49, 2.25, 47.87], [-11.26, 17.67, 46.81], [0.47, 0.59, 44.93], [-12.91, 16.64, 43.86], [3.13, 3.27, 42.79], [-13.93, 14.99, 40.92], [1.49, 2.25, 39.85], [-11.26, 17.67, 38.78], [0.47, 0.59, 36.9], [-12.91, 16.64, 35.83], [3.15, 3.27, 34.8], [-13.03, 14.79, 33.0], [-12.14, 17.68, 31.09], [-13.06, 13.5, 30.46], [-2.84, 3.6, 53.03], [-0.25, 3.74, 52.06], [-0.17, 6.34, 50.91], [-1.14, 2.17, 48.94], [-1.71, 5.45, 47.87], [1.53, 4.87, 46.81], [-2.73, 3.79, 44.93], [-0.11, 3.85, 43.86], [-0.07, 6.47, 42.79], [-1.13, 2.19, 40.92], [-1.71, 5.45, 39.85], [1.53, 4.87, 38.78], [-2.73, 3.79, 36.9], [-0.11, 3.85, 35.83], [0.02, 6.45, 34.78], [-14.65, 17.06, 32.3], [0.66, 4.2, 31.5], [0.01, 0.47, 28.96], [-6.04, 6.8, 53.03], [-3.45, 6.94, 52.06], [-3.37, 9.54, 50.91], [-4.34, 5.37, 48.94], [-4.91, 8.65, 47.87], [-1.67, 8.07, 46.81], [-5.93, 6.99, 44.93], [-3.31, 7.05, 43.86], [-3.27, 9.67, 42.79], [-4.33, 5.39, 40.92], [-4.91, 8.65, 39.85], [-1.67, 8.07, 38.78], [-5.93, 6.99, 36.9], [-3.31, 7.05, 35.83], [-3.12, 9.64, 34.78], [-1.92, 5.43, 31.68], [-3.87, 7.84, 31.75], [-3.76, 4.47, 29.37], [-9.24, 10.0, 53.03], [-6.64, 10.14, 52.06], [-6.57, 12.74, 50.91], [-7.54, 8.56, 48.94], [-8.11, 11.85, 47.87], [-4.87, 11.27, 46.81], [-9.13, 10.19, 44.93], [-6.51, 10.25, 43.86], [-6.47, 12.87, 42.79], [-7.53, 8.59, 40.92], [-8.11, 11.85, 39.85], [-4.87, 11.27, 38.78], [-9.13, 10.19, 36.9], [-6.51, 10.25, 35.83], [-6.3, 12.82, 34.76], [-6.6, 8.22, 32.13], [-6.66, 11.02, 31.48], [-4.1, 11.75, 29.14], [-12.44, 13.2, 53.03], [-9.84, 13.34, 52.06], [-9.77, 15.94, 50.91], [-10.74, 11.76, 48.94], [-11.31, 15.04, 47.87], [-8.07, 14.47, 46.81], [-12.33, 13.39, 44.93], [-9.71, 13.44, 43.86], [-9.67, 16.07, 42.79], [-10.73, 11.79, 40.92], [-11.31, 15.04, 39.85], [-8.07, 14.47, 38.78], [-12.33, 13.39, 36.9], [-9.71, 13.44, 35.83], [-9.64, 16.19, 34.74], [-10.07, 12.03, 33.22], [-9.62, 14.17, 31.64], [-6.96, 14.1, 30.85]], "largest_force_eV_per_A": 0.054}, "notes_on_the_results": {"warnings": ["AlInP₂'s bare levels, and so the dipole, are those of its partly filled plane, and may be far from a real surface's. So may the line-up, where the crystals hardly bond.", "The joined cell has rearranged, moving an atom of Te in Te by 3.1 Å, and another search could end elsewhere.", "The crystals have begun to react or mix, and the values include that. These atoms have lost at least half of their shortest bonds to their own crystal, and are bonded to the other: 1 Te of Te (from Te to P)."]}, "run_times": ["structure search with the learned potential PET-MAD and D3 (218 atoms): 642 s on 16 vCPUs (AMD EPYC).", "r²SCAN+rVV10 potentials and edges of a bulk crystal in our DFT code, 2 runs (3 to 4 atoms): 4 to 5 s each on 16 vCPUs (AMD EPYC).", "HSE06 band edges of a bulk crystal in our DFT code, 2 runs (3 to 4 atoms): 7 s each on 16 vCPUs (AMD EPYC).", "r²SCAN+rVV10 relaxation of a slab in our DFT code, 3 runs (90 to 218 atoms): 137 to 3,905 s each on 16 vCPUs (AMD EPYC).", "r²SCAN+rVV10 single point of a slab in our DFT code, 3 runs (90 to 218 atoms): 76 to 479 s each on 16 vCPUs (AMD EPYC)."]}